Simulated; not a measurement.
{"reaction": "MoO2F2 + HI → MoO2FI + HF", "what": "Protolysis in the gas: the I of HI takes the place of F on Mo, and that leaves with its H.", "about": "One reaction of two uncharged molecules in the gas. The first is a precursor for atomic layer or chemical vapour deposition, a fragment of one or the product of its earlier exchanges, and the other a co-reactant, etchant, by-product or radical that it may meet. Such reactions run where doses overlap, and are only analogues of those on a surface. The reaction was listed by rule, so the same pair may react faster in another way, and its molecules may never have been made. Each is taken as a monomer, though some, such as BH3 and many of Al's, dimerise. Formulas show which atoms are joined, and no multiple bonds.", "method": {"program": "PySCF 2.15.1, in Gaussian basis sets with density fitting. Elements beyond Kr have scalar-relativistic core potentials, and lighter ones no relativity.", "search": "The learned potential OrbMol-v2 searched each molecule's shapes, conformers and spins. It sought the path from random guesses with the bonds half made, and by drawing the free molecules together, and followed each saddle down on both sides. Isomers of one complex are taken to interconvert freely.", "structures": "The lowest few forms of each molecule and the lowest path's saddles were relaxed in ωB97X-D3(BJ), in def2-TZVP with def2-SVP on C and H. So were that path's intermediates, and the reactants' complex and the deepest one where the potential binds them by over 34 kJ/mol, in one whole spin. That functional also gave the harmonic vibrations (by finite differences), the dipoles, the Mayer bond orders and the Hirshfeld charges, whose free atoms are spherical, spin-restricted Hartree–Fock ones.", "energies": "Single points on those structures in def2-TZVPD, with no counterpoise correction. ωB97M-V is the main method, and each molecule has the spin that is lowest in it. Open shells are unrestricted, and so is a singlet saddle, pair's complex or molecule with a partly filled d shell, where ωB97X-D3(BJ) finds that lower. Those states were tested for stability only in that functional, from which the others start. The d⁰ molecules of Cr, Ru and Os were tested too, unless a doubt says otherwise, but are taken as open shells only where all four functionals prefer that by 8 kJ/mol or more, since exact exchange favours it. Other singlet molecules are restricted and untested. r²SCAN has no exact exchange, and usually puts barriers too low. Spin–orbit coupling is left out, but for the levels of free O, OH and halogen atoms, which are from separate first-order PBE0 runs in our DFT code.", "CCSD(T)": "On restricted Hartree–Fock orbitals with a frozen core, in def2-TZVPP, plus MP2's change on going to def2-QZVPP. It isn't extrapolated to a complete basis. Transition metals' outer s and p shells, and the d shells of Ga to Br and In to I, are correlated in these valence bases with no counterpoise correction, which overbinds their saddles and complexes (by up to 26 kJ/mol, or 39%, in a few tests in MP2).", "thermal_terms": "Ideal gases at 1 bar, of rigid rotors with unscaled harmonic vibrations, each in one conformer. The entropy of modes under about 100 cm⁻¹ is damped by Grimme's formula. All the methods share these terms.", "rates": "Transition-state theory from the free reactants over each saddle, with Eckart's tunnelling. That is in series with their meeting, as hard spheres 5 Å across, and with the products' parting, by detailed balance with such a meeting (or for a single product, with its falling apart at kT/h). They're forward rates, in the limit of high pressure, with any complex in a steady state. An error of 10 kJ/mol changes one eightfold at 300 °C. The shared entropies' error can be tenfold too, and isn't in the spread."}, "known_errors": ["Against measurements on small molecules, ωB97M-V missed three of our five marks. Its reaction enthalpies are off by 7 kJ/mol on average (8%) in 27 cases with no transition metal, which passed, and by 20 (24%) in 14 with one, which missed. Its 16 rates of abstraction are off threefold on average, which passed. Its 12 other rates are off twentyfold, and their changes between like cases by 106%, which missed. The worst are its only two of transition metals: Ti(NMe2)4 with NH3 is ten million times too slow, for no known reason, and Fe(CO)4 with H2, which changes spin, 20,000 times too fast. Its 20 activation energies are off by 7 kJ/mol (42%), which missed. In that order CCSD(T), which lacks that Ti case, is off by 6%, 16%, elevenfold, eightfold and 21%. Four more cases have no calculated rate. Nearly all the rates are of silanes and germanes, and none is of Mo, W, Ru, Rh or Ir, nor of an exchange between centres, a silylation, an addition to an oxo or a transfer of O.", "In 47 random cases with a rate, most of them small, a separate search from other random starts gave one over ten times higher in 1 (2%), by 300,000 times, and over ten times lower in 2.", "DFT refines only the potential's lowest saddle for a stage, unless that fails. "], "molecules": {"MoO2F2": {"spin": "singlet", "reacting_bonds": ["Mo–F 1.84 Å, order 0.82"], "charges_e": ["Mo +1.10"], "dipole_D": 0.82, "symmetry_number": 2}, "HI": {"spin": "singlet", "reacting_bonds": ["H–I 1.61 Å, order 0.99"], "dipole_D": 0.51, "symmetry_number": 1}, "MoO2FI": {"spin": "singlet", "reacting_bonds": ["Mo–I 2.58 Å, order 1.11"], "charges_e": ["Mo +0.92"], "dipole_D": 1.53, "symmetry_number": 1}, "HF": {"spin": "singlet", "reacting_bonds": ["H–F 0.93 Å, order 0.97"], "dipole_D": 1.9, "symmetry_number": 1}}, "reaction_enthalpy_at_298_K_kJ_mol": {"ωB97M-V": 7.2, "PW6B95-D3(BJ)": -3.5, "PBE0-D3(BJ)": -5.5, "r²SCAN-D4": 6.4, "CCSD(T)": -12.0, "range": "19.2 kJ/mol, of values near zero", "signs": "differ"}, "of_which_zero_point_kJ_mol": 6.2, "reaction_entropy_at_298_K_J_mol_K": 3.5, "ωB97M-V_reaction_free_energy_at_1_bar_kJ_mol": {"100 °C": 6.0, "200 °C": 5.7, "300 °C": 5.3, "400 °C": 5.0}, "paths": [{"whole_spin": "singlet", "tries": 192, "path": "The lowest found. A lower one may exist.", "stages": [{"saddle_between": "the reactants' complex and the products' complex, by descents in DFT", "imaginary_mode_cm-1": "800i", "enthalpy_over_the_free_reactants_at_298_K_kJ_mol": {"ωB97M-V": 52.1, "PW6B95-D3(BJ)": 46.5, "PBE0-D3(BJ)": 40.7, "r²SCAN-D4": 38.0, "CCSD(T)": 39.3, "range": "14.1 kJ/mol, 33% of their mean size", "signs": "agree"}, "of_which_zero_point_kJ_mol": -0.4, "entropy_at_298_K_J_mol_K": -142.7, "parting": ["Mo–F 2.03 Å, order 0.48", "H–I 1.74 Å, order 0.69"], "forming": ["Mo–I 2.89 Å, order 0.61", "H–F 1.37 Å, order 0.22"], "charge_on_the_first_reactants_atoms_e": -0.14, "structure_Å": "Mo 0.00 0.00 0.00; F -1.08 1.38 -1.01; F 0.40 1.40 1.13; O -0.66 -1.16 0.99; O 1.47 -0.57 -0.50; I -1.27 -1.20 -2.30; H -1.50 0.49 -1.96"}]}], "rates": {"°C": [100, 200, 300, 400], "log10_rate_constant_cm3_per_molecule_and_s": {"ωB97M-V": [-21.0, -19.4, -18.3, -17.5], "PW6B95-D3(BJ)": [-20.2, -18.8, -17.8, -17.0], "PBE0-D3(BJ)": [-19.4, -18.1, -17.2, -16.6], "r²SCAN-D4": [-19.0, -17.8, -17.0, -16.4], "CCSD(T)": [-19.2, -18.0, -17.1, -16.5], "range": [2.0, 1.6, 1.3, 1.1]}, "ωB97M-V_log10_chance_per_collision": [-11.4, -9.8, -8.8, -8.0], "ωB97M-V_limited_at_300_°C_by": "a saddle", "ωB97M-V_tunnelling_factor_at_the_highest_saddle": [1.5, 1.3, 1.2, 1.1]}, "run_times": ["search over shapes, conformers and spins, with the learned potential OrbMol-v2, 4 runs (2 to 5 atoms): 7 to 18 s each on 4 vCPUs (AMD EPYC, Intel Xeon).", "ωB97X-D3(BJ) relaxations and vibrations, and single points in four functionals, in PySCF, 2 runs (5 atoms): 117 to 244 s each on 8 vCPUs (AMD EPYC).", "ωB97X-D3(BJ) relaxations and vibrations, and single points in four functionals, in PySCF, 2 runs (2 atoms): 10 to 11 s each on 4 vCPUs (AMD EPYC).", "search for a reaction's path, with the learned potential OrbMol-v2, 2 runs (7 atoms): 112 to 329 s each on 16 vCPUs (AMD EPYC).", "ωB97X-D3(BJ) saddle search and vibrations, and single points in four functionals, in PySCF (7 atoms): 1,065 s on 8 vCPUs (AMD EPYC).", "CCSD(T) in a triple-zeta basis, and MP2 in that and a quadruple-zeta one, in PySCF (7 atoms): 498 s on 16 vCPUs (AMD EPYC).", "CCSD(T) in a triple-zeta basis, and MP2 in that and a quadruple-zeta one, in PySCF, 2 runs (5 atoms): 209 to 484 s each on 8 vCPUs (AMD EPYC).", "CCSD(T) in a triple-zeta basis, and MP2 in that and a quadruple-zeta one, in PySCF, 2 runs (2 atoms): 4 to 5 s each on 4 vCPUs (AMD EPYC)."]}